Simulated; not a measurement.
{"property": "nucleation of a metal on a surface: a small cluster, flat against heaped", "metal": "Sb", "atoms": 5, "substrate": "bare TiN(111), ending in Ti", "series": ["Sb clusters on bare TiN(111), ending in Ti, by the number of atoms", "Clusters of 5 atoms on bare TiN(111), ending in Ti, by the metal", "Clusters of 5 Sb atoms, by the substrate"], "slab": "The slab was cut from the bulk crystal, with 7 atomic layers, of which 4 are Ti. The lowest 3 are held at the bulk's places. A held layer of O covers its back. Its cell has 96 atoms. This slab's lowest state is magnetic in r²SCAN+rVV10, and more weakly so in RPBE, which wasn't checked against a measurement.", "method": "Plane-wave PAW DFT, with a dipole correction, a 3×3 k-mesh and 0.15 eV of Gaussian smearing, from which the energies are extrapolated to none. PBEsol (cutoff 510 eV) chose the structures. r²SCAN+rVV10 (570 eV) and RPBE (510 eV) relaxed those again wherever they give a value, with no wider search. All are on r²SCAN+rVV10's lattice. In the DFT code each final energy had a search for lower electronic states with collinear spins, which doesn't try every magnetic order. There is no spin–orbit, zero-point or thermal term, and no vibrations were calculated. The free atom is in each method's lowest state, which needn't be the real atom's.", "search": "The learned potentials PET-MAD-S v1.6.0 and PET-OMat-S v1.0.0 (with D3) and a third one relaxed 486 random, grown and altered starts, and any that split or came within 4.3 Å of its periodic image was dropped. PBEsol at 450 eV on a 2×2 k-mesh shifted off Γ began to relax 18 of their low structures, and went on with 10, of which 5 had the full settings. A potential also chose some of the relaxations' steps, but every structure here ends on DFT's own forces (at most 0.06 eV/Å, or 0.08 in the other relaxed methods).", "definitions": "A cluster is heaped if an atom sits on top of others, or stands over 1.2 Å above one and clearly further from the slab, so an upright one counts. Any other is called flat, and can be tilted, puckered or even three-dimensional. Either may be a saddle. One under which a bond of the slab has parted counts apart, as reacted. Reactions, alloying and defects weren't searched for. But for their difference, the energies are of the lower of flat and heaped, and a positive binding is a gain.", "known_errors": "This method missed our own marks against measurements. In r²SCAN+rVV10, dimers' binding on metals had a median error of 47% (0.09 eV; always guessing the measured median gives 34%), too strong in 6 of 14, with the right sign in 10 of 11 changes over 0.1 eV. Lone atoms' binding, nearly all on metals, had a median error of 26% (0.53 eV; always guessing the measured median gives 15%), too strong in 21 of 26, with the right sign in 48 of 62 changes over 0.1 eV. Whether the flat cluster of six is the lower gave the observed wetting in 50 of 59 pairs, and wrongly said 'wets' in 9 and 'does not wet' in 0, while guessing that metals alone are wetted gets 50. No nitride, silica or passivated face was among these. A search of twice the effort from another seed, on 25 random pairs of this sort, ended over 0.1 eV lower for 8 of 129 structures and as much higher for 1 (by at most 1.2 eV, or 11% of that one's binding against free atoms). It found 6 forms that the first hadn't, and missed 3. With a denser mesh (and a metal one layer thicker) or a wider sheet, the binding per atom of 12 clusters of four against free atoms moved by at most 0.09 eV (2%). Heaped less flat moved by at most 0.11 eV (10% of its mean size), but for one case whose new search missed the lowest heap, by 2.0 eV.", "doubts": ["Some of these results are doubtful; see the notes after them."], "energies_eV": {"heaped less flat, for the whole cluster (positive if flat is lower)": {"PBEsol": 5.0, "r²SCAN+rVV10": 4.98, "RPBE": 4.49}, "binding per atom, against lone adatoms": {"PBEsol": 0.0, "r²SCAN+rVV10": -0.06, "RPBE": -0.07}, "binding of the last atom, against a lone adatom": {"PBEsol": -0.28, "r²SCAN+rVV10": -0.39, "RPBE": -0.46}, "binding per atom, against free atoms": {"PBEsol": 5.04, "r²SCAN+rVV10": 4.77, "RPBE": 4.1}, "binding against two clusters, of 3 and 2 atoms": {"PBEsol": -0.25, "r²SCAN+rVV10": -0.38, "RPBE": -0.4}}, "agreement_on_the_sign": {"heaped less flat, for the whole cluster (positive if flat is lower)": "all 3 methods agree", "binding per atom, against lone adatoms": "too close to tell, as a value is within 0.04 eV of zero"}, "changes_of_form": ["Of the heaped structures that PBEsol followed, 1 came too near its periodic image, 2 fell apart and 2 became flat. So the one that is given may be barely stable, or a saddle."], "structures_in_PBEsol": {"surface_cell_ang": [[10.35, 0.0], [-5.17, 8.96]], "flat": {"shape": "planar", "raised_atoms": 0, "distances_between_neighbours_ang": [3.11, 3.11, 3.21, 3.31, 3.31], "each_atom's_nearest_in_the_slab_ang": ["Ti 2.70, Ti 2.89, Ti 2.89", "Ti 2.82, Ti 2.88, Ti 2.90", "Ti 2.68, Ti 2.76", "Ti 2.82, Ti 2.88, Ti 2.90", "Ti 2.68, Ti 2.77"], "heights_over_the_clean_slab's_highest_atom_but_H_ang": [2.24, 2.28, 2.22, 2.28, 2.22], "largest_move_of_a_slab_atom_but_H_ang": 0.07, "bader_charge_e": -3.27, "atoms'_Hirshfeld_moments_muB": [0.0, 0.0, 0.0, 0.0, 0.0], "moment_of_the_cell_muB": 0.0, "work_function_eV": 4.88, "binding_within_the_cluster_lifted_off_and_frozen_eV": 5.93, "binding_of_that_frozen_cluster_to_the_slab_eV": 19.28, "distance_to_its_periodic_image_ang": 4.6, "atoms_from_its_middle_ang": ["Sb 1.55 2.69 -0.01", "Sb -1.28 0.99 0.03", "Sb -4.34 0.46 -0.03", "Sb 1.49 -0.61 0.03", "Sb 2.58 -3.53 -0.03"], "nearest_slab_atoms_ang": ["Ti -5.48 -0.48 -2.27", "Ti 2.32 -4.99 -2.27", "Ti 2.30 3.99 -2.26", "Ti -2.86 1.01 -2.30", "Ti 2.30 -1.97 -2.30", "Ti 2.30 0.99 -2.22", "Ti -0.30 2.49 -2.22", "Ti -0.28 -0.49 -2.25", "Ti 4.85 -3.49 -2.19", "Ti -5.45 2.46 -2.19", "N 3.18 -3.50 -3.37"]}, "heaped": {"shape": "three-dimensional", "raised_atoms": 2, "distances_between_neighbours_ang": [2.73, 2.74, 2.87, 2.9], "each_atom's_nearest_in_the_slab_ang": ["Ti 4.22", "Ti 2.69, Ti 2.72, Ti 2.97", "Ti 2.63, Ti 2.73", "Ti 2.72, Ti 2.76, Ti 2.86", "Ti 4.66"], "heights_over_the_clean_slab's_highest_atom_but_H_ang": [4.2, 2.16, 2.16, 2.18, 4.6], "largest_move_of_a_slab_atom_but_H_ang": 0.06, "bader_charge_e": -2.33, "atoms'_Hirshfeld_moments_muB": [0.0, 0.0, 0.0, 0.0, 0.0], "moment_of_the_cell_muB": 1.1, "work_function_eV": 4.62, "binding_within_the_cluster_lifted_off_and_frozen_eV": 8.34, "binding_of_that_frozen_cluster_to_the_slab_eV": 11.86, "distance_to_its_periodic_image_ang": 5.4, "atoms_from_its_middle_ang": ["Sb -0.98 0.52 1.14", "Sb -0.51 2.49 -0.90", "Sb 2.53 -1.31 -0.90", "Sb -2.44 -0.95 -0.88", "Sb 1.40 -0.75 1.54"], "nearest_slab_atoms_ang": ["Ti 3.62 -2.31 -3.07", "Ti -1.57 3.67 -3.08", "Ti 1.03 2.16 -3.11", "Ti -1.56 -2.30 -3.08", "Ti 0.99 -0.80 -3.10", "Ti -4.16 -0.79 -3.03", "Ti -1.55 0.71 -3.04", "Ti 3.59 0.68 -3.02", "N -0.69 2.21 -4.19"]}}, "lone_adatom": {"binding_against_the_free_atom_eV": {"PBEsol": 5.04, "r²SCAN+rVV10": 4.82, "RPBE": 4.16}, "in_PBEsol": {"each_atom's_nearest_in_the_slab_ang": ["Ti 2.77, Ti 2.77, Ti 2.77"], "heights_over_the_clean_slab's_highest_atom_but_H_ang": [2.16], "largest_move_of_a_slab_atom_but_H_ang": 0.03, "bader_charge_e": -0.93, "atoms'_Hirshfeld_moments_muB": [0.0], "moment_of_the_cell_muB": 4.7, "work_function_eV": 4.78}}, "free_atom's_unpaired_electrons": {"PBEsol": 3.0, "r²SCAN+rVV10": 3.0, "RPBE": 3.0}, "clean_slab_in_PBEsol": {"work_function_eV": 4.6}, "other_runs": "Those of the lone adatom, the clean slab and the other references are in this pair's record of two atoms, and each smaller cluster's in its own.", "notes_on_the_results": {"doubts": ["Under the flat cluster of 4, the slab's own moment changed by -7 μB in PBEsol.", "Under the flat cluster, the slab's own moment changed by -7 μB in PBEsol.", "With 5 Sb a learned potential gave a lower structure that came too near its periodic image, such as an endless chain, so a larger cell may hold a lower and longer shape.", "The program questioned the state or energy of the lone adatom in RPBE (unconfirmed_state), the flat cluster of 4 in r²SCAN+rVV10 (unconfirmed_state) and the heaped cluster in r²SCAN+rVV10 (unconfirmed_state).", "The clean slab is magnetic in PBEsol, r²SCAN+rVV10 and RPBE, which may be an artefact, and the energies there include whatever of that magnetism the metal quenches."]}, "run_times": ["relaxations with a learned potential, and not DFT, 5 runs (101 atoms): 1 to 29 s each on one shared H100.", "search for a cluster's structures on the learned potential PET-MAD-S v1.6.0 (101 atoms): 849 s on 8 vCPUs (AMD EPYC).", "search for a cluster's structures on the learned potential PET-OMat-S v1.0.0 (101 atoms): 795 s on 8 vCPUs (AMD EPYC).", "PBEsol points of a first look at a cluster, in the DFT code, 10 runs (101 atoms): 65 to 423 s each on 16 vCPUs (AMD EPYC, Intel Xeon, Intel Xeon 6975P-C).", "PBEsol points of a first look at a cluster (first steps chosen on PET-MAD-S v1.6.0, corrected to them), in the DFT code, 4 runs (101 atoms): 96 to 197 s each on 16 vCPUs (AMD EPYC, Intel Xeon).", "PBEsol points of a first look at a cluster (first steps chosen on PET-OMat-S v1.0.0, corrected to them), in the DFT code, 4 runs (101 atoms): 70 to 232 s each on 16 vCPUs (AMD EPYC, Intel Xeon, Intel Xeon 6975P-C).", "PBEsol points that relax a cluster (first steps chosen on PET-MAD-S v1.6.0, corrected to them), in the DFT code, 3 runs (101 atoms): 214 to 599 s each on 16 vCPUs (AMD EPYC, AMD EPYC 9755, Intel Xeon 6975P-C).", "PBEsol points that relax a cluster, in the DFT code, 6 runs (101 atoms): 36 to 1,243 s each on 16 vCPUs (AMD EPYC, AMD EPYC 9755, Intel Xeon).", "PBEsol points that relax a cluster (first steps chosen on PET-OMat-S v1.0.0, corrected to them), in the DFT code (101 atoms): 1,223 s on 16 vCPUs (AMD EPYC 9755).", "PBEsol points that relax a cluster, with the search for lower states, in the DFT code, 7 runs (101 atoms): 434 to 2,107 s each on 32 vCPUs (AMD EPYC, Intel Xeon).", "r²SCAN+rVV10 points that relax a cluster, with the search for lower states, in the DFT code, 2 runs (101 atoms): 2,330 to 3,151 s each on 32 vCPUs (Intel Xeon).", "RPBE points that relax a cluster, with the search for lower states, in the DFT code, 2 runs (101 atoms): 331 to 485 s each on 32 vCPUs (AMD EPYC).", "PBEsol single points of a cluster lifted off its slab, with the search for lower states, in the DFT code, 2 runs (5 atoms): 50 to 104 s each on 8 vCPUs (AMD EPYC, Intel Xeon)."]}